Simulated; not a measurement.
{"solid": "CoCl2", "about": "A crystal that was tested as a rival to conductors in their atomic layer deposition. It may be unstable, or no solid at these temperatures. It was relaxed from a database's structure, with no shaking. No other forms were searched, so this needn't be the lowest or the usual one.", "method": "Plane-wave PAW DFT, with no Hubbard U or spin–orbit coupling. rev-vdW-DF2 made the structures, and the other functionals are single points on those. Each energy had a search for lower electronic states, and is extrapolated to no smearing. optB88-vdW is close kin to rev-vdW-DF2, so their agreement shows little, and RPBE has no dispersion, which leaves layered and molecular crystals strained or unbound. Every functional's thermal terms come from rev-vdW-DF2's harmonic phonons (by phonopy), at a fixed volume, with no electronic, magnetic or configurational entropy. Melting, sublimation and other changes of phase are ignored.", "lab_check": "This sort of solid hasn't been checked against measurements here.", "formation_in_eV_an_atom": {"from": "solid Co and Cl₂ as an ideal gas at 1 bar", "static_energy": {"rev-vdW-DF2": -0.707, "r²SCAN+rVV10": -1.106, "optB88-vdW": -0.807, "RPBE": -0.55}, "agreement_on_that": "The methods agree on the sign, and range over 0.56 eV an atom, or 70% of their mean.", "enthalpy_at_298_K": {"rev-vdW-DF2": -0.695, "r²SCAN+rVV10": -1.095, "optB88-vdW": -0.796, "RPBE": -0.539}, "free_energy_at_200_°C": {"rev-vdW-DF2": -0.453, "r²SCAN+rVV10": -0.853, "optB88-vdW": -0.554, "RPBE": -0.297}, "free_energy_at_300_°C": {"rev-vdW-DF2": -0.404, "r²SCAN+rVV10": -0.804, "optB88-vdW": -0.505, "RPBE": -0.248}, "free_energy_at_400_°C": {"rev-vdW-DF2": -0.356, "r²SCAN+rVV10": -0.756, "optB88-vdW": -0.457, "RPBE": -0.199}}, "in_rev-vdW-DF2": {"space_group": "R-3m (166)", "volume_in_Å³_an_atom": 20.42, "shortest_distances_in_Å": {"Cl–Cl": 3.354, "Cl–Co": 2.424}, "structure": {"cell": {"a_Å": 3.502, "b_Å": 3.502, "c_Å": 11.712, "alpha": 90.0, "beta": 98.597, "gamma": 120.0}, "fractional_positions": "Co 0.0000 0.0000 0.0000; Cl 0.2560 0.1280 0.3840; Cl 0.7440 0.3720 0.1160; Co 0.0000 0.5000 0.5000; Cl 0.2560 0.6280 0.8840; Cl 0.7440 0.8720 0.6160"}, "phonons": {"atoms_in_the_supercell": 42, "highest_in_cm⁻¹_with_no_LO–TO_splitting": 256, "zero_point_energy_in_eV_an_atom": 0.031, "entropy_at_298_K_in_J/K_a_mole_of_formula_units": 101.2}}, "Kohn–Sham_gap_in_eV_on_the_k-mesh,_which_can_miss_the_band_edges_or_a_crossing": {"rev-vdW-DF2": 0.25, "r²SCAN+rVV10": 1.64, "optB88-vdW": 0.42, "RPBE": 0.57}, "moments_in_μB": {"rev-vdW-DF2": {"largest_on_an_atom": 2.5, "net_a_formula_unit": 0.0}, "r²SCAN+rVV10": {"largest_on_an_atom": 2.61, "net_a_formula_unit": 0.0}, "optB88-vdW": {"largest_on_an_atom": 2.51, "net_a_formula_unit": 0.0}, "RPBE": {"largest_on_an_atom": 2.53, "net_a_formula_unit": 0.0}}, "doubts": ["Only collinear magnetic orders that fit this cell were searched. Without a U these functionals describe such a salt's open d shells poorly."], "run_times": ["rev-vdW-DF2 relaxation of a crystal (6 atoms): 13 s on 16 vCPUs (AMD EPYC).", "rev-vdW-DF2 single point, with a search for lower electronic states (6 atoms): 34 s on 16 vCPUs (AMD EPYC).", "r²SCAN+rVV10 single point, with a search for lower electronic states (6 atoms): 46 s on 16 vCPUs (AMD EPYC).", "optB88-vdW single point, with a search for lower electronic states (6 atoms): 30 s on 16 vCPUs (AMD EPYC).", "RPBE single point, with a search for lower electronic states (6 atoms): 29 s on 16 vCPUs (AMD EPYC).", "rev-vdW-DF2 forces for phonopy's finite displacements, in the DFT code (42 atoms): 181 s on 16 vCPUs (AMD EPYC)."]}